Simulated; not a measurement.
{"material": "F-43m ZrCoBi(110) on F-43m GaSb(110)", "family": "junctions of semiconductors and insulators", "design": {"substrate": "GaSb", "film": "ZrCoBi", "fit": 1}, "method": "One abrupt interface between two stoichiometric slabs in vacuum, at 0 K, with the film strained to the substrate. Indices are on the axes of each space group's standard setting. Each crystal was relaxed beforehand in r²SCAN+rVV10 in VASP. The learned potential PET-MAD ranked its faces and endings, and with D3 chose the arrangement, and but for magnetic metals and some other magnets set the film's thinning and inner displacements and each slab's far face, which DFT holds as they are. r²SCAN+rVV10 in our DFT code (PAW, 480 eV, dipole correction) relaxed up to 6 Å on each side of the interface, and the same atoms of each slab alone, for up to three pairs of endings. The values are those of the pair with the highest work of separation less the cost of its two cuts, which is the potential's less what the bare slabs gain in DFT. Band edges are those of the unstrained bulk crystals in HSE06, plus any spin–orbit shift from r²SCAN in VASP, lined up by the atoms' potentials in each slab's middle, and followed to the interface along any field there.", "check_against_measurements": {"summary": "The valence offsets were compared with published measurements on 103 pairs, whatever face was measured, and the conduction offsets on 40, many of them derived from measured gaps. They were 0.91 and 0.93 eV off (root mean square). Half of the valence offsets were within 0.38 eV, but 19 missed by over 1 eV, and the worst by 3.9 eV. Sorted afterwards, those with a face that is said to be made neutral by a partly filled plane, or with a warning of a field, did no better than predicting no change, and those with a gap of over 6 eV were about 1.2 eV off. The work and the dipole are unchecked. About a fifth of the library was added after this comparison: most of its magnets, ordered alloys and semimetals, every crystal of over 24 atoms, and those with Pr, Nd or a noble gas.", "properties": {"valence offset": {"bar": "missed, with a mean error in a change of 0.92 eV, against a bar of 0.35 and 1.76 for predicting no change", "least_change_taken_as_resolved": "0.95 eV"}, "conduction offset": {"bar": "missed, with a mean error in a change of 0.70 eV, against a bar of 0.35 and 1.42 for predicting no change", "least_change_taken_as_resolved": "0.95 eV"}}}, "known_limit": "Our DFT code often warns that a k-mesh, which is shifted off Γ, lacks the crystal's symmetry. For 107 bulk crystals with that warning, the HSE06 gaps were within 0.1 eV of VASP's. Its effect on the slabs is untested.", "warnings": ["Nothing tests how far the two crystals would react in time, or whether this interface could be grown. Other faces, endings or oxygen contents can give very different values."], "caution": "Some of these results are doubtful; see the notes after them.", "substrate": {"formula": "GaSb", "space_group": "F-43m", "lattice_lengths_A": [6.11, 6.11, 6.11], "face": "(110)", "cells_in_the_ending": 1, "outer_planes_before_relaxing": "GaSb, GaSb at 2.2 Å", "on_the_relaxed_bare_face": "each element's outermost atom lies at a depth of 0.0 Å for Sb and 0.8 Å for Ga", "hse06_gap_eV": 0.61, "r2scan_rvv10_gap_without_spin_orbit_coupling_eV": 0.49, "spin_orbit_coupling_included": true, "bare_ionisation_energy_eV": 4.57, "bare_electron_affinity_eV": 3.95}, "film": {"formula": "ZrCoBi", "space_group": "F-43m", "lattice_lengths_A": [6.167, 6.167, 6.167], "face": "(110)", "cells_in_the_ending": 1, "outer_planes_before_relaxing": "ZrCoBi, ZrCoBi at 2.2 Å", "on_the_relaxed_bare_face": "each element's outermost atom lies at a depth of 0.0 Å for Bi, 0.4 Å for Zr and 0.5 Å for Co", "note": "The lattice lengths are the unstrained crystal's, and the bare levels the strained film's.", "hse06_gap_eV": 1.3, "r2scan_rvv10_gap_without_spin_orbit_coupling_eV": 1.14, "spin_orbit_coupling_included": true, "bare_ionisation_energy_eV": 4.47, "bare_electron_affinity_eV": 3.18}, "fit": "1 cell of ZrCoBi(110) on 1 of GaSb(110), with [1-10] along [1-10], in 26.4 Å² and 55 atoms; the film is strained by −0.9% and −0.9% in the plane and +0.9% along its normal", "values": {"valence_offset_eV": -0.2, "conduction_offset_eV": 0.49, "work_of_separation_J_per_m2": 2.16, "shortest_distance_across_A": 2.51, "interface_dipole_eV": -0.29, "alignment": "straddling (type I), with the lower conduction edge in GaSb and the higher valence edge in GaSb"}, "standard_errors": {}, "definitions": {"valence_offset_eV": "The film's valence edge less the substrate's.", "conduction_offset_eV": "The film's conduction edge less the substrate's.", "work_of_separation_J_per_m2": "The energy to part the interface into two relaxed slabs, with the film still strained.", "shortest_distance_across_A": "The shortest distance between an atom of the substrate and one of the film.", "interface_dipole_eV": "How far joining raises the film's levels against the substrate's, from where a common vacuum level puts them."}, "search": ["the learned potential PET-MAD, with D3's dispersion, relaxed 32 placings, and has a work of separation of 2.15 J/m² for this one", "GaSb ends, before relaxing and in one cell of its face, in GaSb, GaSb at 2.2 Å", "ZrCoBi ends, before relaxing and in one cell of its face, in ZrCoBi, ZrCoBi at 2.2 Å"], "other_endings": [], "bonding": "shortest distance across 2.51 Å (Co–Sb, the film's atom first); contacts within 1.17 times their covalent radii and 0.7 Å of both atoms' shortest: Co–Sb 3.8 per nm² at 2.51 Å, Zr–Ga 3.8 per nm² at 2.79 Å, Bi–Ga 3.8 per nm² at 2.83 Å, Zr–Sb 7.6 per nm² at 3.08 Å", "structure": {"cell_A": [[4.32, 0.0, 0.0], [0.0, 6.11, 0.0], [0.0, 0.0, 60.48]], "symbols": "Ga Sb Ga Sb Ga Sb Ga Sb Ga Sb Ga Sb Ga Sb Ga Sb Ga Sb Ga Sb Ga Sb Zr Co Bi Zr Co Bi Zr Co Bi Zr Co Bi Zr Co Bi Zr Co Bi Zr Co Bi Zr Co Bi Zr Co Bi Zr Co Bi Zr Co Bi", "substrate_atoms": 22, "positions_from_the_learned_potential_A": [[4.31, 0.46, 7.88], [2.15, 1.74, 7.1], [2.16, 3.03, 9.44], [0.0, 4.57, 9.57], [0.0, 0.01, 11.71], [2.16, 1.55, 11.68], [2.16, 3.05, 13.86], [0.0, 4.58, 13.86], [0.0, 0.0, 16.02], [2.16, 1.53, 16.02], [2.16, 3.05, 18.18], [0.0, 4.58, 18.18], [0.0, 0.0, 20.34], [2.16, 1.53, 20.34], [2.16, 3.05, 22.5], [0.0, 4.58, 22.5], [4.32, 0.02, 24.63], [2.16, 1.53, 24.67], [2.16, 3.04, 26.84], [4.31, 4.56, 26.77], [4.32, 6.06, 28.87], [2.16, 1.63, 29.07], [4.31, 1.34, 53.0], [2.15, 2.84, 52.94], [4.31, 4.42, 53.38], [2.16, 4.35, 51.03], [4.32, 5.92, 50.97], [2.16, 1.29, 50.87], [4.32, 1.32, 48.73], [2.16, 2.84, 48.73], [4.32, 4.39, 48.78], [2.16, 4.36, 46.57], [4.32, 5.89, 46.57], [2.16, 1.31, 46.57], [4.32, 1.31, 44.37], [2.16, 2.83, 44.37], [4.32, 4.37, 44.37], [2.16, 4.36, 42.17], [4.32, 5.89, 42.17], [2.16, 1.31, 42.17], [4.32, 1.31, 39.97], [2.16, 2.83, 39.97], [4.32, 4.37, 39.97], [2.16, 4.36, 37.77], [4.32, 5.89, 37.77], [2.16, 1.31, 37.77], [4.32, 1.32, 35.59], [2.16, 2.84, 35.61], [4.32, 4.38, 35.56], [2.16, 4.37, 33.34], [4.32, 5.9, 33.38], [2.16, 1.31, 33.44], [4.32, 1.37, 31.27], [2.15, 2.81, 31.29], [4.32, 4.38, 31.14]], "relaxed_positions_A": [[4.31, 0.46, 7.88], [2.15, 1.74, 7.1], [2.16, 3.03, 9.44], [0.0, 4.57, 9.57], [0.0, 0.01, 11.71], [2.16, 1.55, 11.68], [2.16, 3.05, 13.86], [0.0, 4.58, 13.86], [0.0, 0.0, 16.02], [2.16, 1.53, 16.02], [2.16, 3.05, 18.18], [0.0, 4.58, 18.18], [0.0, 0.0, 20.34], [2.16, 1.53, 20.34], [2.16, 3.05, 22.5], [0.0, 4.58, 22.5], [4.32, 0.01, 24.63], [2.16, 1.53, 24.66], [2.16, 3.02, 26.85], [4.32, 4.55, 26.76], [4.32, 6.04, 28.86], [2.16, 1.62, 29.08], [4.31, 1.36, 53.04], [2.15, 2.87, 52.97], [4.31, 4.44, 53.41], [2.16, 4.37, 51.06], [4.32, 5.95, 51.01], [2.15, 1.31, 50.91], [4.32, 1.35, 48.76], [2.16, 2.86, 48.76], [4.32, 4.41, 48.81], [2.16, 4.38, 46.6], [4.32, 5.91, 46.6], [2.16, 1.34, 46.6], [4.32, 1.33, 44.4], [2.16, 2.85, 44.4], [4.32, 4.39, 44.4], [2.16, 4.38, 42.2], [4.32, 5.91, 42.2], [2.16, 1.34, 42.2], [4.32, 1.33, 40.0], [2.16, 2.85, 40.0], [4.32, 4.39, 40.0], [2.16, 4.38, 37.8], [4.32, 5.91, 37.8], [2.16, 1.34, 37.8], [4.32, 1.34, 35.62], [2.16, 2.85, 35.61], [4.32, 4.39, 35.59], [2.16, 4.38, 33.38], [4.32, 5.91, 33.38], [2.16, 1.32, 33.45], [4.32, 1.36, 31.26], [2.16, 2.8, 31.3], [4.32, 4.38, 31.15]], "largest_force_eV_per_A": 0.058}, "notes_on_the_results": {"warnings": ["Alone, the slab of ZrCoBi has states deep in its gap, as a face that isn't fully reconstructed does. Its bare levels, the dipole and the work may therefore be far from a real surface's, and so may the line-up where the crystals hardly bond."]}, "run_times": ["structure search with the learned potential PET-MAD and D3 (55 atoms): 134 s on 16 vCPUs (Intel Xeon).", "r²SCAN+rVV10 potentials and edges of a bulk crystal in our DFT code, 2 runs (2 to 3 atoms): 4 to 6 s each on 16 vCPUs (AMD EPYC).", "HSE06 band edges of a bulk crystal in our DFT code, 2 runs (2 to 3 atoms): 8 to 12 s each on 16 vCPUs (AMD EPYC, Intel Xeon).", "r²SCAN+rVV10 relaxation of a slab in our DFT code, 3 runs (22 to 55 atoms): 37 to 357 s each on 16 vCPUs (Intel Xeon).", "r²SCAN+rVV10 single point of a slab in our DFT code, 3 runs (22 to 55 atoms): 15 to 110 s each on 16 vCPUs (Intel Xeon)."]}